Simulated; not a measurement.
{"formula": "Bi3ScTi3O12", "space_group": "Pc", "property": "band gap", "method": {"name": "HSE06, without phonons or spin–orbit coupling, but for the values that name the coupling", "program": "dft", "known_error": "In our tests on 25 oxides of early transition metals to which it gave 2 to 4 eV, HSE06 missed the measured gap, mostly an edge of absorption, by 0.4 eV on average, and was usually too wide."}, "notes": ["HSE06's band edges were sought on its k-mesh, at points where the ground state's bands lie at or near their edges, and where its own levels pointed to a narrower gap. So a place that symmetry doesn't fix is usually taken from those bands, and is only rough.", "The change that spin–orbit coupling makes to the gap is from HSE06 made self-consistent with it.", "Coordinates of k are in the reciprocal axes of the conventional cell."], "values": {"band_gap_eV": 3.82, "gap_type": "indirect", "valence_top_at": "near k = (0.5, 0.5, −0.4)", "conduction_bottom_at": "zone-boundary point k = (0.5, 0, 0)", "least_direct_gap_eV": 3.88, "least_direct_gap_at": "zone-boundary point k = (0.5, 0, 0)", "band_gap_with_spin_orbit_eV": 3.51, "least_direct_gap_with_spin_orbit_eV": 3.59}, "structure": {"cell": {"a": 16.741, "b": 5.274, "c": 5.402, "beta": 98.08}, "sites": [["Bi", "2a", 0, 0.2319, 0], ["Bi", "2a", 0.1568, 0.2664, 0.5641], ["Bi", "2a", 0.4557, 0.252, 0.7017], ["Sc", "2a", 0.7243, 0.2527, 0.8645], ["Ti", "2a", 0.3254, 0.2511, 0.0946], ["Ti", "2a", 0.5934, 0.2506, 0.224], ["Ti", "2a", 0.8322, 0.257, 0.3633], ["O", "2a", 0.0785, 0.0067, 0.765], ["O", "2a", 0.0809, 0.4937, 0.2697], ["O", "2a", 0.2207, 0.2968, 0.0505], ["O", "2a", 0.3409, 0.0486, 0.7925], ["O", "2a", 0.363, 0.4681, 0.3797], ["O", "2a", 0.4785, 0.1642, 0.1183], ["O", "2a", 0.5678, 0.4573, 0.4683], ["O", "2a", 0.62, 0.0557, 0.8953], ["O", "2a", 0.7046, 0.3754, 0.2333], ["O", "2a", 0.788, 0.0472, 0.6144], ["O", "2a", 0.835, 0.4324, 0.0331], ["O", "2a", 0.9361, 0.1754, 0.4073]], "relaxed_in": "r²SCAN", "starting_structure": "a guess, made by putting other elements into another crystal's structure, and relaxing or resizing it with learned potentials"}, "ground_state": {"method": "r²SCAN", "program": "dft", "energy_above_hull_meV_per_atom": 8, "band_gap_eV": 2.74, "band_gap_with_spin_orbit_eV": 2.69, "magnetic_order": "none"}, "run_times": {"this_property": ["HSE06 single point with band energies (38 atoms, 30 k-points, bands at 8 k-points): 65 s on 32 vCPUs (AMD EPYC).", "HSE06 single point with band energies (38 atoms, 12 k-points, bands at 3 k-points): 51 s on 16 vCPUs (AMD EPYC).", "HSE06+SOC single point with band energies (38 atoms, 12 k-points, bands at 3 k-points): 4.8 min on 32 vCPUs (AMD EPYC).", "Together these used 3.4 vCPU-hours."]}}